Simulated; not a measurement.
{"reaction": "PtF6 + BCl3 → PtClF5 + BCl2F", "what": "Exchange of ligands in the gas: F on Pt changes places with Cl on the B of BCl3.", "about": "One reaction of two uncharged molecules in the gas. The first is a precursor for atomic layer or chemical vapour deposition, a fragment of one or the product of its earlier exchanges, and the other a co-reactant, etchant, by-product or radical that it may meet. Such reactions run where doses overlap, and are only analogues of those on a surface. The reaction was listed by rule, so the same pair may react faster in another way, and its molecules may never have been made. Each is taken as a monomer, though some, such as BH3 and many of Al's, dimerise. Formulas show which atoms are joined, and no multiple bonds.", "method": {"program": "PySCF 2.15.1, in Gaussian basis sets with density fitting. Elements beyond Kr have scalar-relativistic core potentials, and lighter ones no relativity.", "search": "The learned potential OrbMol-v2 searched each molecule's shapes, conformers and spins. It sought the path from random guesses with the bonds half made, and by drawing the free molecules together, and followed each saddle down on both sides. Isomers of one complex are taken to interconvert freely.", "structures": "The lowest few forms of each molecule and the lowest path's saddles were relaxed in ωB97X-D3(BJ), in def2-TZVP with def2-SVP on C and H. So were that path's intermediates, and the reactants' complex and the deepest one where the potential binds them by over 34 kJ/mol, in one whole spin. That functional also gave the harmonic vibrations (by finite differences), the dipoles, the Mayer bond orders and the Hirshfeld charges, whose free atoms are spherical, spin-restricted Hartree–Fock ones.", "energies": "Single points on those structures in def2-TZVPD, with no counterpoise correction. ωB97M-V is the main method, and each molecule has the spin that is lowest in it. Open shells are unrestricted, and so is a singlet saddle, pair's complex or molecule with a partly filled d shell, where ωB97X-D3(BJ) finds that lower. Those states were tested for stability only in that functional, from which the others start. The d⁰ molecules of Cr, Ru and Os were tested too, unless a doubt says otherwise, but are taken as open shells only where all four functionals prefer that by 8 kJ/mol or more, since exact exchange favours it. Other singlet molecules are restricted and untested. r²SCAN has no exact exchange, and usually puts barriers too low. Spin–orbit coupling is left out, but for the levels of free O, OH and halogen atoms, which are from separate first-order PBE0 runs in our DFT code.", "CCSD(T)": "On restricted Hartree–Fock orbitals with a frozen core, in def2-TZVPP, plus MP2's change on going to def2-QZVPP. It isn't extrapolated to a complete basis. Transition metals' outer s and p shells, and the d shells of Ga to Br and In to I, are correlated in these valence bases with no counterpoise correction, which overbinds their saddles and complexes (by up to 26 kJ/mol, or 39%, in a few tests in MP2).", "thermal_terms": "Ideal gases at 1 bar, of rigid rotors with unscaled harmonic vibrations, each in one conformer. The entropy of modes under about 100 cm⁻¹ is damped by Grimme's formula. All the methods share these terms.", "rates": "Transition-state theory from the free reactants over each saddle, with Eckart's tunnelling. That is in series with their meeting, as hard spheres 5 Å across, and with the products' parting, by detailed balance with such a meeting (or for a single product, with its falling apart at kT/h). They're forward rates, in the limit of high pressure, with any complex in a steady state. An error of 10 kJ/mol changes one eightfold at 300 °C. The shared entropies' error can be tenfold too, and isn't in the spread."}, "known_errors": ["Against measurements on small molecules, ωB97M-V missed three of our five marks. Its reaction enthalpies are off by 7 kJ/mol on average (8%) in 27 cases with no transition metal, which passed, and by 20 (24%) in 14 with one, which missed. Its 16 rates of abstraction are off threefold on average, which passed. Its 12 other rates are off twentyfold, and their changes between like cases by 106%, which missed. The worst are its only two of transition metals: Ti(NMe2)4 with NH3 is ten million times too slow, for no known reason, and Fe(CO)4 with H2, which changes spin, 20,000 times too fast. Its 20 activation energies are off by 7 kJ/mol (42%), which missed. In that order CCSD(T), which lacks that Ti case, is off by 6%, 16%, elevenfold, eightfold and 21%. Four more cases have no calculated rate. Nearly all the rates are of silanes and germanes, and none is of Mo, W, Ru, Rh or Ir, nor of an exchange between centres, a silylation, an addition to an oxo or a transfer of O.", "In 47 random cases with a rate, most of them small, a separate search from other random starts gave one over ten times higher in 1 (2%), by 300,000 times, and over ten times lower in 2.", "DFT refines only the potential's lowest saddle for a stage, unless that fails. "], "molecules": {"PtF6": {"spin": "triplet", "other_spins_over_it_kJ_mol": {"singlet, as one determinant that mixes spins (⟨S²⟩ is 1.00 in ωB97M-V), so the pure spin's gap can be twice this": {"ωB97M-V": 18.5, "PW6B95-D3(BJ)": 15.6, "PBE0-D3(BJ)": 16.4, "r²SCAN-D4": 15.9}}, "reacting_bonds": ["Pt–F 1.82 Å, order 0.93"], "charges_e": ["Pt +1.05"], "dipole_D": 0.0, "symmetry_number": 24}, "BCl3": {"spin": "singlet", "reacting_bonds": ["B–Cl 1.74 Å, order 1.33"], "charges_e": ["B +0.16"], "dipole_D": 0.0, "symmetry_number": 6}, "PtClF5": {"spin": "triplet", "other_spins_over_it_kJ_mol": {"singlet, as one determinant that mixes spins (⟨S²⟩ is 1.00 in ωB97M-V), so the pure spin's gap can be twice this": {"ωB97M-V": 7.4, "PW6B95-D3(BJ)": 10.3, "PBE0-D3(BJ)": 11.7, "r²SCAN-D4": 12.8}}, "reacting_bonds": ["Pt–Cl 2.23 Å, order 0.96"], "charges_e": ["Pt +0.91"], "dipole_D": 4.29, "symmetry_number": 4}, "BCl2F": {"spin": "singlet", "reacting_bonds": ["B–F 1.32 Å, order 1.27"], "charges_e": ["B +0.25"], "dipole_D": 0.28, "symmetry_number": 2}}, "reaction_enthalpy_at_298_K_kJ_mol": {"ωB97M-V": -140.5, "PW6B95-D3(BJ)": -145.7, "PBE0-D3(BJ)": -137.6, "r²SCAN-D4": -132.2, "CCSD(T)": -141.6, "range": "13.5 kJ/mol, 10% of their mean size", "signs": "agree"}, "of_which_zero_point_kJ_mol": 0.0, "reaction_entropy_at_298_K_J_mol_K": 26.1, "ωB97M-V_reaction_free_energy_at_1_bar_kJ_mol": {"100 °C": -150.2, "200 °C": -152.8, "300 °C": -155.3, "400 °C": -157.9}, "paths": [{"whole_spin": "triplet", "tries": 192, "path": "The lowest found. A lower one may exist.", "stages": [{"saddle_between": "the reactants' complex and an intermediate that of the reacting bonds has only the old Pt–F and the new B–F, by descents in DFT", "imaginary_mode_cm-1": "113i", "enthalpy_over_the_free_reactants_at_298_K_kJ_mol": {"ωB97M-V": -103.1, "PW6B95-D3(BJ)": -80.3, "PBE0-D3(BJ)": -63.3, "r²SCAN-D4": -32.6, "range": "70.5 kJ/mol, 101% of their mean size", "signs": "agree"}, "of_which_zero_point_kJ_mol": -0.7, "entropy_at_298_K_J_mol_K": -134.0, "parting": ["Pt–F 2.12 Å, order 0.24", "B–Cl 2.32 Å, order 0.43"], "forming": ["Pt–Cl 3.54 Å, order 0.03", "B–F 1.42 Å, order 0.86"], "charge_on_the_first_reactants_atoms_e": -0.23, "spin_on_them": 1.09, "structure_Å": "Pt 0.00 0.00 0.00; F 0.69 -1.58 0.68; F -0.69 1.60 -0.74; F 0.49 0.91 1.54; F 1.63 0.39 -0.80; F -0.51 -1.06 -1.77; F -1.66 -0.36 0.74; Cl -1.06 -1.43 -4.34; B -1.43 -0.72 -2.79; Cl -0.54 1.39 -3.21; Cl -3.04 -0.38 -2.25"}, {"saddle_between": "an intermediate that of the reacting bonds has only the old Pt–F and the new B–F and the products' complex, by descents in DFT", "imaginary_mode_cm-1": "116i", "enthalpy_over_the_free_reactants_at_298_K_kJ_mol": {"ωB97M-V": -76.3, "PW6B95-D3(BJ)": -52.9, "PBE0-D3(BJ)": -31.1, "r²SCAN-D4": 2.2, "range": "78.5 kJ/mol, 193% of their mean size", "signs": "differ"}, "of_which_zero_point_kJ_mol": -1.1, "entropy_at_298_K_J_mol_K": -112.9, "parting": ["Pt–F 2.55 Å, order 0.08", "B–Cl 4.24 Å, order 0.00"], "forming": ["Pt–Cl 3.09 Å, order 0.17", "B–F 1.35 Å, order 1.03"], "charge_on_the_first_reactants_atoms_e": -0.17, "spin_on_them": 1.06, "structure_Å": "Pt 0.00 0.00 0.00; F 2.38 0.66 0.63; F -0.36 1.73 0.55; F 0.42 -0.47 1.76; F -1.75 -0.50 0.29; F -0.48 0.46 -1.75; F 0.43 -1.72 -0.54; Cl 2.00 0.66 -2.25; B 2.72 0.44 1.92; Cl 3.56 -1.02 2.29; Cl 2.42 1.70 3.07"}], "lowest_complexes_found": [{"what": "the products' complex", "enthalpy_over_the_free_reactants_at_298_K_kJ_mol": {"ωB97M-V": -248.2, "PW6B95-D3(BJ)": -239.2, "PBE0-D3(BJ)": -224.4, "r²SCAN-D4": -193.0, "range": "55.2 kJ/mol, 24% of their mean size", "signs": "agree"}, "entropy_at_298_K_J_mol_K": -137.2, "parting": ["Pt–F 3.45 Å, order 0.00", "B–Cl 3.29 Å, order 0.00"], "forming": ["Pt–Cl 2.28 Å, order 0.75", "B–F 1.33 Å, order 1.26"], "other_bonds_between_the_two": ["F–B 1.48 Å, order 0.75", "F–Cl 4.14 Å, order 0.13"], "charge_on_the_first_reactants_atoms_e": -0.21, "spin_on_them": 0.97}, {"what": "the reactants' complex", "enthalpy_over_the_free_reactants_at_298_K_kJ_mol": {"ωB97M-V": -124.3, "PW6B95-D3(BJ)": -111.5, "PBE0-D3(BJ)": -94.3, "r²SCAN-D4": -54.2, "range": "70.1 kJ/mol, 73% of their mean size", "signs": "agree"}, "entropy_at_298_K_J_mol_K": -129.4, "parting": ["Pt–F 2.13 Å, order 0.23", "B–Cl 1.87 Å, order 0.94"], "forming": ["Pt–Cl 3.74 Å, order 0.00", "B–F 1.42 Å, order 0.86"], "charge_on_the_first_reactants_atoms_e": -0.32, "spin_on_them": 1.0}, {"what": "an intermediate that of the reacting bonds has only the old Pt–F and the new B–F", "enthalpy_over_the_free_reactants_at_298_K_kJ_mol": {"ωB97M-V": -107.4, "PW6B95-D3(BJ)": -83.4, "PBE0-D3(BJ)": -63.6, "r²SCAN-D4": -31.7, "range": "75.7 kJ/mol, 106% of their mean size", "signs": "agree"}, "entropy_at_298_K_J_mol_K": -124.2, "parting": ["Pt–F 2.05 Å, order 0.36", "B–Cl 3.43 Å, order 0.04"], "forming": ["Pt–Cl 5.34 Å, order 0.00", "B–F 1.52 Å, order 0.74"], "other_bonds_between_the_two": ["F–B 1.57 Å, order 0.68"], "charge_on_the_first_reactants_atoms_e": 0.05, "spin_on_them": 1.0}]}], "rates": {"°C": [100, 200, 300, 400], "log10_rate_constant_cm3_per_molecule_and_s": {"ωB97M-V": [-9.6, -9.6, -9.5, -9.5], "PW6B95-D3(BJ)": [-9.6, -9.6, -9.5, -9.5], "PBE0-D3(BJ)": [-9.6, -9.7, -10.0, -10.3], "r²SCAN-D4": [-12.9, -12.8, -12.8, -12.8], "range": [3.3, 3.2, 3.3, 3.3]}, "ωB97M-V_log10_chance_per_collision": [0.0, 0.0, 0.0, 0.0], "ωB97M-V_limited_at_300_°C_by": "the reactants' meeting, so this is only a ceiling, and the need to line up can make the real rate far lower", "ωB97M-V_tunnelling_factor_at_the_highest_saddle": [1.0, 1.0, 1.0, 1.0]}, "doubts": ["An open 5d shell has strong spin–orbit coupling, which is left out, and can move these energies by tens of kJ/mol.", "Some of these results are doubtful; see the notes after them."], "notes_on_the_results": {"doubts": ["Its highest saddle lies below the free reactants in electronic energy, where transition-state theory overstates the rate. No barrier was sought on the way into the complex before it."]}, "run_times": ["search over shapes, conformers and spins, with the learned potential OrbMol-v2, 4 runs (4 to 7 atoms): 11 to 32 s each on 4 vCPUs (AMD EPYC, Intel Xeon).", "ωB97X-D3(BJ) relaxations and vibrations, and single points in four functionals, in PySCF, 2 runs (7 atoms): 4,288 to 5,264 s each on 16 vCPUs (AMD EPYC).", "ωB97X-D3(BJ) relaxations and vibrations, and single points in four functionals, in PySCF, 2 runs (4 atoms): 60 to 66 s each on 4 vCPUs (AMD EPYC).", "search for a reaction's path, with the learned potential OrbMol-v2, 2 runs (11 atoms): 253 s each on 16 vCPUs (AMD EPYC, Intel Xeon).", "ωB97X-D3(BJ) saddle search and vibrations, and single points in four functionals, in PySCF, 2 runs (11 atoms): 6,896 to 7,247 s each on 16 vCPUs (AMD EPYC, Intel Xeon).", "ωB97X-D3(BJ) relaxation of a complex, its vibrations, and single points in four functionals, in PySCF, 3 runs (11 atoms): 3,390 to 6,240 s each on 16 vCPUs (AMD EPYC).", "CCSD(T) in a triple-zeta basis, and MP2 in that and a quadruple-zeta one, in PySCF, 2 runs (7 atoms): 3,444 to 8,059 s each on 16 vCPUs (AMD EPYC).", "CCSD(T) in a triple-zeta basis, and MP2 in that and a quadruple-zeta one, in PySCF, 2 runs (4 atoms): 59 to 63 s each on 4 vCPUs (AMD EPYC)."]}